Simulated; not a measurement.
{"formula": "KNa2At3", "space_group": "I4/mmm", "property": "orbital make-up of the electronic states", "method": {"name": "r²SCAN+rVV10, with Löwdin's projections of the states", "program": "our DFT code", "known_error": "In our tests on 61 crystals, our DFT code and VASP agreed within 0.05 eV on a centre and 1 point on a share nine times in ten, but another choice of orbitals often changes a share by 10 to 60% of itself, and typically moves a centre by 0.1 eV, or by 0.3 for an early metal's d and 0.7 for a metal's p."}, "notes": ["Our DFT code projects the states on free atoms' orbitals, made orthogonal by Löwdin's method, and our own script averages over energy, so counts and shares are approximate.", "A shell's centre is the mean energy of the middle 80% of its filled states, over all its element's atoms, and its marks are the means around their 10% and 90% points. Its count includes its share of the bonds, so a formally empty shell has one too.", "Energies are from the valence-band top, and states are counted down to −17 eV. A shell may have gaps between its marks, so its centre is a mean and needn't be a level. Weight in a distant band can pull a mark far out, and the centre too.", "The shares of the highest filled and the lowest empty state are means over any states that are degenerate with them. Those within 0.3 eV can differ, since a flatter band nearby can outweigh that state.", "These states are calculated without spin–orbit coupling, which would split At 6p.", "The remaining notes are on the crystal's structure and ground state.", "Nearly all the compounds of At from which the hull is built are copies of like elements' compounds, so a missing competing phase is likelier than usual.", "Spin–orbit coupling, left out unless a result names it, is strong in At. In our r²SCAN tests it raised four astatides' formation energies by 0.2 eV per At atom, lowered KAtF₄'s by as much, and narrowed the astatides' gaps by up to 0.9 eV.", "The gap in r²SCAN+rVV10 is typically 20 to 30% too narrow, by our tests.", "With spin–orbit coupling a gap in r²SCAN+rVV10 is usually too narrow, so it needn't be nearer the real one than the gap without."], "caution": "Some of these results are doubtful; see the notes after them.", "values": {"filled_shells": {"K 3p": {"electrons_per_atom": 6.0, "centre_eV": -12.59, "lower_mark_eV": -12.9, "upper_mark_eV": -12.5}, "At 6p": {"electrons_per_atom": 5.7, "centre_eV": -0.88, "lower_mark_eV": -1.7, "upper_mark_eV": -0.3}}, "shares_within_0.3_eV_of_the_valence_band_top_percent": {"At 6p": 99, "the rest": 1}, "shares_within_0.3_eV_of_the_conduction_band_bottom_percent": {"At 6p": 4, "the rest": 96}, "shares_of_the_highest_filled_state_percent": {"At 6p": 100}, "shares_of_the_lowest_empty_state_percent": {"the rest": 100}}, "structure": {"cell": {"a": 4.837, "c": 20.273}, "sites": [["K", "2a", 0, 0, 0], ["Na", "4e", 0, 0, 0.3332], ["At", "2b", 0, 0, 0.5], ["At", "4e", 0, 0, 0.1726]], "relaxed_in": "r²SCAN+rVV10", "starting_structure": "a guess, made by putting other elements into another crystal's structure, with its cell estimated from like compounds, by learned potentials and a fit to DFT's volumes"}, "ground_state": {"method": "r²SCAN+rVV10", "program": "our DFT code", "energy_above_hull_meV_per_atom": 22, "magnetic_order": "none"}, "notes_on_the_results": {"notes": ["The highest energy at which K 3p holds most of the states is −12.33 eV, and the next band begins 10.25 eV above that.", "The rest of the states lies in shells that aren't named, such as most elements' outer s, or in no orbital, as between the atoms. At the conduction-band bottom it is so large that the named shells are a poor description. Most metals' empty p shells aren't projected on, so their neighbours' counts and shares take in part of that weight."]}, "run_times": {"this_property": ["Our DFT code, r²SCAN+rVV10 single point with density of states (6 atoms, 6×6×6 k-mesh, 12×12×12 k-mesh for the density of states): 19 s on 16 vCPUs (Intel Xeon)."]}}